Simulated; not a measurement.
{"title": "Ordered monolayers of R–COOH (R = 1H,1H,2H,2H-perfluorodecyl) on bare Co(0001)", "method": "Plane-wave PAW DFT in VASP 6.6.1, at 0 K with no vibrations. rev-vdW-DF2 relaxed the structures, and r²SCAN+rVV10, optB88-vdW and BEEF-vdW are single points on those. The three vdW-DFs use VASP's recommended PAW datasets at 500 eV, and r²SCAN+rVV10 harder ones at 600 eV. The single points have real-space projectors, a dipole correction and on a metal a finer mesh of k-points than the relaxations. Smearing is Gaussian, of 0.15 eV on a metal and otherwise 0.03, and energies are extrapolated to none. At each density, rigid molecules with extended chains were packed from random starts, the learned potential PET-MAD-S with D3 relaxed and varied the best of those, and DFT relaxed the lowest few. The free molecule is the lowest of up to four conformers, with its chain extended. The face is a ferromagnet, with collinear spins.", "known_errors": "This kind of calculation missed our marks against measured monolayers, each of which was compared at its measured density, or else at the one with the lowest energy per molecule. For 33 layers the change of work function was off by 0.5 to 0.6 eV (69 to 87%, by the functional), mostly too negative, which is about as poor as guessing one value. Only 8 of those were measured from a clean face, and there rev-vdW-DF2 was off by 0.4 eV (56%). The tilts of 22 were off by 23° (109%), mostly too large. The thicknesses of 13 were off by 18%, and the densities of 18 by 19%, both mostly too small. The energies are unchecked. A second, harder search of 55 random layers found a packing over 0.1 eV lower for 3 of them, by up to 0.3 eV (16%). It moved their changes of work function, which depend strongly on the packing, by about 0.14 eV (12%) on average, and by up to 1.6 eV. Finer k-points moved 16 layers' energies by at most 0.02 eV (0.3% on average). The layer is a perfect crystal with at most three molecules in its cell, on a flat face. So small a cell can space the heads unevenly, which overstates a layer's crowding. A real layer has disordered chains, domains and pinholes, and may rebuild the face, as thiolates do on Cu, Ag and Au by binding adatoms. The search started from the stated form of the head, with acidic protons free to move, so another form may be lower. No barrier to forming the layer, or to its falling apart, was calculated. The energies leave out the entropy that a gas loses on binding, and any solvent, so they don't by themselves say which density forms. ", "face": {"name": "bare Co(0001)", "made": "The slab was cut from the bulk crystal, with 4 atomic layers. The lowest 2 are held at the bulk's places. It keeps the lattice constants of r²SCAN+rVV10, and was relaxed again in each layer's own cell."}, "molecule": {"formula": "C₁₁H₅F₁₇O₂", "smiles": "OC(=O)CCC(F)(F)C(F)(F)C(F)(F)C(F)(F)C(F)(F)C(F)(F)C(F)(F)C(F)(F)F", "R": "1H,1H,2H,2H-perfluorodecyl"}, "equation": "R–COOH → RCOO* + ½ H₂", "notation": "* marks what is on the face, and a negative energy is downhill from the clean face and the gas. A tilt is from the face's normal, and the thickness runs from the clean face's highest atom to each molecule's highest, both other than H, and is averaged over the cell's molecules. The change of work function is that of the vacuum level over the face, against that under the slab. The change of moment is the whole cell's spin less the clean slab's, and is uncertain by about 0.2 μB, a third of a thiolate's.", "layers": [{"molecules_per_nm²": 3.81, "area_per_molecule_Å²": 26.3, "molecules_in_the_cell": 2, "k_points": "4×8, and 3×6 in r²SCAN+rVV10", "energy_of_the_equation_per_molecule_eV": {"rev-vdW-DF2": -1.64, "optB88-vdW": -2.26, "BEEF-vdW": -1.53}, "energy_per_area_in_rev-vdW-DF2_eV_per_nm²": -6.2, "change_of_work_function_eV": {"rev-vdW-DF2": 0.66, "optB88-vdW": 0.73, "BEEF-vdW": 0.87}, "change_of_moment_per_molecule_μB": {"rev-vdW-DF2": -0.1, "optB88-vdW": -0.1, "BEEF-vdW": -0.1}, "work_function_of_the_clean_slab_eV": {"rev-vdW-DF2": 5.23, "r²SCAN+rVV10": 5.12, "optB88-vdW": 5.24, "BEEF-vdW": 5.14}, "tilt_of_each_tail_degrees": [27, 29], "thickness_Å": 15.5, "gauche_bonds_within_the_cell's_tails": 0, "each_molecule's_bonds_to_the_face_Å": ["O–Co 1.97, O–Co 1.99", "O–Co 1.96, O–Co 1.98"], "packings_relaxed_with_the_potential": 80, "DFT's_other_packings_above_it_eV_per_molecule": [0.02, 0.08], "doubts": ["Some of these results are doubtful; see the notes after them."], "notes_on_the_results": {"doubts": ["r²SCAN+rVV10 gave no energy, since one of its runs didn't converge, lost its magnetism or stopped."]}}, {"molecules_per_nm²": 3.17, "area_per_molecule_Å²": 31.5, "molecules_in_the_cell": 1, "k_points": "7×9, and 5×6 in r²SCAN+rVV10", "energy_of_the_equation_per_molecule_eV": {"rev-vdW-DF2": -1.63, "r²SCAN+rVV10": -1.86, "optB88-vdW": -2.21, "BEEF-vdW": -1.58}, "energy_per_area_in_rev-vdW-DF2_eV_per_nm²": -5.2, "change_of_work_function_eV": {"rev-vdW-DF2": 0.48, "r²SCAN+rVV10": 0.42, "optB88-vdW": 0.54, "BEEF-vdW": 0.66}, "change_of_moment_per_molecule_μB": {"rev-vdW-DF2": -0.1, "r²SCAN+rVV10": 0.5, "optB88-vdW": -0.1, "BEEF-vdW": 0.0}, "work_function_of_the_clean_slab_eV": {"rev-vdW-DF2": 5.23, "r²SCAN+rVV10": 5.11, "optB88-vdW": 5.24, "BEEF-vdW": 5.14}, "tilt_of_each_tail_degrees": [40], "thickness_Å": 13.9, "gauche_bonds_within_the_cell's_tails": 0, "each_molecule's_bonds_to_the_face_Å": ["O–Co 1.97, O–Co 1.98"], "packings_relaxed_with_the_potential": 80, "DFT's_other_packings_above_it_eV_per_molecule": [0.0, 0.05]}, {"molecules_per_nm²": 2.72, "area_per_molecule_Å²": 36.8, "molecules_in_the_cell": 1, "k_points": "7×7, and 5×5 in r²SCAN+rVV10", "energy_of_the_equation_per_molecule_eV": {"rev-vdW-DF2": -1.56, "r²SCAN+rVV10": -1.7, "optB88-vdW": -2.06, "BEEF-vdW": -1.5}, "energy_per_area_in_rev-vdW-DF2_eV_per_nm²": -4.2, "change_of_work_function_eV": {"rev-vdW-DF2": 0.27, "r²SCAN+rVV10": 0.18, "optB88-vdW": 0.32, "BEEF-vdW": 0.43}, "change_of_moment_per_molecule_μB": {"rev-vdW-DF2": -0.1, "r²SCAN+rVV10": 0.7, "optB88-vdW": -0.1, "BEEF-vdW": 0.1}, "work_function_of_the_clean_slab_eV": {"rev-vdW-DF2": 5.23, "r²SCAN+rVV10": 5.11, "optB88-vdW": 5.23, "BEEF-vdW": 5.14}, "tilt_of_each_tail_degrees": [46], "thickness_Å": 13.0, "gauche_bonds_within_the_cell's_tails": 0, "each_molecule's_bonds_to_the_face_Å": ["O–Co 1.97, O–Co 1.97"], "packings_relaxed_with_the_potential": 64, "DFT's_other_packings_above_it_eV_per_molecule": [0.01, 0.01]}], "between_the_densities": {"molecules_per_nm²_with_the_lowest_energy_per_molecule": {"rev-vdW-DF2": 3.81, "optB88-vdW": 3.81, "BEEF-vdW": 3.17}, "one_density_is_within_0.05_eV_of_the_lowest_in_every_method": false, "energy_of_each_added_molecule_eV": {"from 3.17 to 3.81 per nm²": {"rev-vdW-DF2": -1.7, "optB88-vdW": -2.5, "BEEF-vdW": -1.3}}, "note": "An added molecule's energy is a small difference between two layers, which magnifies their errors several times."}, "structure_of_one_layer": {"molecules_per_nm²": 3.17, "cell_Å": [[-1.232, 6.4, 0.0], [-4.927, 0.0, 0.0], [0.0, 0.0, 42.0]], "atoms_Å": ["Co -2.46 1.42 1.00 held", "Co -1.23 0.71 3.00 held", "Co -2.46 1.41 5.01", "Co -1.25 0.71 6.94", "Co -3.69 3.56 1.00 held", "Co -2.46 2.84 3.00 held", "Co -3.71 3.54 5.03", "Co -2.48 2.82 6.92", "Co -4.93 5.69 1.00 held", "Co -3.69 4.98 3.00 held", "Co -4.94 5.68 5.04", "Co -3.70 4.98 6.94", "Co -4.93 1.42 1.00 held", "Co -3.69 0.71 3.00 held", "Co -4.93 1.44 5.04", "Co -3.69 0.70 6.94", "Co -1.23 3.56 1.00 held", "Co -4.93 2.84 3.00 held", "Co -1.21 3.56 5.07", "Co -4.92 2.82 7.08", "Co -2.46 5.69 1.00 held", "Co -1.23 4.98 3.00 held", "Co -2.45 5.67 5.04", "Co -1.25 4.99 7.08", "O -0.18 2.85 9.05", "C -0.94 3.72 9.62", "O -1.45 4.73 9.02", "C -1.27 3.52 11.07", "C -1.59 2.05 11.39", "C -2.13 1.94 12.80", "F -3.39 2.54 12.87", "F -1.32 2.63 13.67", "C -2.26 0.48 13.34", "F -3.18 -0.17 12.55", "F -1.05 -0.14 13.17", "C -2.69 0.36 14.84", "F -1.78 1.03 15.61", "F -3.91 0.97 14.97", "C -2.78 -1.10 15.41", "F -3.69 -1.80 14.66", "F -1.56 -1.68 15.27", "C -3.22 -1.18 16.92", "F -2.29 -0.53 17.68", "F -4.42 -0.55 17.05", "C -3.37 -2.64 17.48", "F -4.45 -3.22 16.87", "F -2.26 -3.36 17.17", "C -3.58 -2.70 19.03", "F -2.41 -2.35 19.65", "F -4.55 -1.82 19.40", "C -3.99 -4.11 19.58", "F -5.20 -4.48 19.12", "F -4.04 -4.03 20.93", "F -3.08 -5.04 19.24", "H -2.11 4.18 11.33", "H -0.40 3.85 11.68", "H -0.69 1.43 11.28", "H -2.36 1.66 10.70"]}, "run_times": ["rev-vdW-DF2 relaxation of a molecule in VASP, with the learned potential PET-MAD-S choosing the steps, 2 runs (35 atoms): 858 to 1,319 s each on 32 vCPUs (AMD EPYC).", "single points of a molecule in VASP, in rev-vdW-DF2, optB88-vdW, BEEF-vdW (35 atoms): 770 s on 32 vCPUs (Intel Xeon).", "single points of a molecule in VASP, in r²SCAN+rVV10 (35 atoms): 726 s on 32 vCPUs (AMD EPYC).", "rev-vdW-DF2 relaxation of a molecule in VASP, with the learned potential PET-MAD-S choosing the steps (2 atoms): 160 s on 8 vCPUs (AMD EPYC).", "single points of a molecule in VASP, in rev-vdW-DF2, optB88-vdW, BEEF-vdW (2 atoms): 206 s on 8 vCPUs (AMD EPYC).", "single points of a molecule in VASP, in r²SCAN+rVV10 (2 atoms): 183 s on 8 vCPUs (AMD EPYC).", "search over packings with the learned potential PET-MAD-S and D3 (108 atoms): 1,113 s on 32 vCPUs (Intel Xeon).", "rev-vdW-DF2 relaxation in VASP, with the learned potential PET-MAD-S choosing the steps, 11 runs (58 to 108 atoms): 7,884 to 33,864 s each on 32 vCPUs (AMD EPYC, Intel Xeon).", "rev-vdW-DF2 relaxation in VASP, with the learned potential PET-MAD-S choosing the steps, 6 runs (24 to 40 atoms): 2,148 to 10,462 s each on 16 vCPUs (AMD EPYC, Intel Xeon).", "single points in VASP, with no result as it ran out of memory: 6,956 s on 32 vCPUs (AMD EPYC).", "single points in VASP, in rev-vdW-DF2, optB88-vdW, BEEF-vdW, with spin (108 atoms): 11,222 s on 60 vCPUs (Intel Xeon).", "single points in VASP, with no result as it passed its time limit: 39,604 s on 32 vCPUs (AMD EPYC).", "single points in VASP, with no result as it passed its time limit: 39,604 s on 60 vCPUs (AMD EPYC).", "single points in VASP, in rev-vdW-DF2, optB88-vdW, BEEF-vdW, with spin, 5 runs (24 to 62 atoms): 4,740 to 9,094 s each on 32 vCPUs (AMD EPYC, Intel Xeon).", "single points in VASP, in r²SCAN+rVV10, with spin, 5 runs (24 to 62 atoms): 8,538 to 14,942 s each on 32 vCPUs (AMD EPYC).", "search over packings with the learned potential PET-MAD-S and D3, 2 runs (58 to 62 atoms): 572 to 640 s each on 16 vCPUs (AMD EPYC)."]}